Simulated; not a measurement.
{"property": "wetting of a surface by a metal: the energies of its first pseudomorphic layers", "metal": "Nb", "substrate": "bare TaC(100)", "series": ["Whole layers on bare TaC(100), by the metal", "Whole layers of Nb, by the substrate"], "slab": "The slab was cut from the bulk crystal, with 8 atomic layers. The lowest 2 are held at the bulk's places. Its cell has 16 atoms. ", "method": "Plane-wave PAW DFT, with a dipole correction, a 15×15 k-mesh and 0.15 eV of Gaussian smearing, from which the energies are extrapolated to none. r²SCAN+rVV10 (cutoff 450 eV) chose the structures. PBEsol (420 eV), rev-vdW-DF2 (420 eV) and RPBE (420 eV) relaxed those again wherever they give a value, with no wider search. All are on r²SCAN+rVV10's lattice. In the DFT code each final energy had a search for lower electronic states with collinear spins, which doesn't try every magnetic order. There is no spin–orbit, zero-point or thermal term, and no vibrations were calculated. The free atom is in each method's lowest state, which needn't be the real atom's.", "search": "Each layer has one atom in the face's smallest cell. It was relaxed from several symmetric places on each of the lowest stacks so far. Each method then relaxed the best again from a shifted start with no symmetry, while the other places may be saddles. The face's smallest cell allows nothing with a longer period, such as a slightly denser or looser layer, a dislocation, a ripple, or an alloy or antiferromagnetic order within a layer, any of which could lie lower. The clean face is unreconstructed too, which favours wetting where the real one reconstructs.", "definitions": "A layer's energy is the best stack's with it less the best without it, for each atom, over the unstrained bulk metal. If the first is negative, a whole layer is lower than large islands on this bare surface, so the metal wets it in equilibrium. If it's positive, this pseudomorphic layer alone doesn't wet.", "known_errors": "This method missed our own mark against measurements. In r²SCAN+rVV10 the first layer's sign gave the observed growth in 29 of 35 pairs, and wrongly said 'wets' in 1 and 'does not wet' in 5, while guessing that metals alone are wetted gets 29. Most of the latter misses are cobalt's. Real growth needn't be in equilibrium, and no nitride or carbide was among those pairs. On twelve of their own faces, metals' layers, which should be zero, were within 0.04 eV of it (about 1% of their cohesive energies). The smallest cell can hold a layer that isn't stable. ", "doubts": ["Some of these results are doubtful; see the notes after them."], "layers'_energies_over_the_bulk_metal_eV": {"layer 1": {"r²SCAN+rVV10": 0.5, "PBEsol": 0.52, "rev-vdW-DF2": 0.49, "RPBE": 0.53}, "layer 2": {"r²SCAN+rVV10": 0.19, "PBEsol": 0.2, "rev-vdW-DF2": 0.18, "RPBE": 0.17}, "layer 3": {"r²SCAN+rVV10": -0.25, "PBEsol": -0.31, "rev-vdW-DF2": -0.23, "RPBE": -0.12}}, "agreement_on_the_sign": {"layer 1": "all 4 methods agree", "layer 2": "all 4 methods agree", "layer 3": "all 4 methods agree"}, "first_layer's_change_of_the_surface_energy_J_per_m2": {"r²SCAN+rVV10": 0.8, "PBEsol": 0.83, "rev-vdW-DF2": 0.79, "RPBE": 0.85}, "first_layer's_binding_against_free_atoms_eV": {"r²SCAN+rVV10": 6.26, "PBEsol": 7.19, "rev-vdW-DF2": 6.85, "RPBE": 5.86}, "free_atom's_unpaired_electrons": {"r²SCAN+rVV10": 5.0, "PBEsol": 5.0, "rev-vdW-DF2": 5.0, "RPBE": 5.0}, "bulk_metal_cohesive_energy_eV": {"r²SCAN+rVV10": 6.76, "PBEsol": 7.7, "rev-vdW-DF2": 7.34, "RPBE": 6.39}, "in_r²SCAN+rVV10": {"surface_cell_ang": [[2.62, -1.747], [1.747, 2.62]], "bulk_metal": "bcc, with a = 3.294 Å", "principal_strains_of_the_layers_percent": {"against its own bcc (100)": [-4.4, -4.4]}, "clean_slab": {"work_function_eV": 3.68}, "with 1 layer": {"neighbours_beneath_from_the_first_layer_up": ["1 C at 2.07 Å, and straight above C at a depth of 2.07 Å"], "top_layer's_other_places_over_this_one_eV": {"1 Ta at 2.77 Å, and straight above Ta at a depth of 2.77 Å": 2.86}, "bader_charges_from_the_first_layer_up_e": [0.38], "Hirshfeld_moments_from_the_first_layer_up_muB": [0.0], "top_layer's_d_band_centre_within_-10_to_8_eV_of_the_Fermi_level_eV": 0.68, "work_function_eV": 4.09, "atoms_ang": ["Ta 0.000 0.000 2.000", "C 2.184 0.437 2.000", "C 0.000 0.000 4.227", "Ta 2.184 0.437 4.227", "Ta 0.000 0.000 6.437", "C 2.184 0.437 6.457", "C 0.000 0.000 8.649", "Ta 2.184 0.437 8.709", "Ta 0.000 0.000 10.888", "C 2.184 0.437 10.904", "C 0.000 0.000 13.131", "Ta 2.184 0.437 13.090", "Ta 0.000 0.000 15.375", "C 2.184 0.437 15.343", "Ta 2.184 0.437 17.512", "C 0.000 0.000 17.577", "Nb 0.000 0.000 19.647"]}, "with 2 layers": {"neighbours_beneath_from_the_first_layer_up": ["1 C at 2.19 Å, and straight above C at a depth of 2.18 Å", "1 Nb at 2.56 Å and 2 Nb at 2.86 Å"], "bader_charges_from_the_first_layer_up_e": [0.42, -0.11], "Hirshfeld_moments_from_the_first_layer_up_muB": [0.0, 0.0], "top_layer's_d_band_centre_within_-10_to_8_eV_of_the_Fermi_level_eV": 0.76, "work_function_eV": 3.89, "atoms_ang": ["Ta 0.000 0.000 2.000", "C 2.184 0.437 2.000", "C 0.000 0.000 4.227", "Ta 2.184 0.437 4.227", "Ta 0.000 0.000 6.443", "C 2.184 0.437 6.457", "C 0.001 0.000 8.650", "Ta 2.184 0.437 8.714", "Ta 0.002 0.000 10.883", "C 2.184 0.436 10.913", "C -0.001 -0.001 13.134", "Ta 2.184 0.436 13.098", "Ta 0.000 0.000 15.389", "C 2.183 0.436 15.352", "Ta 2.187 0.437 17.525", "C 0.010 0.002 17.565", "Nb 0.112 0.022 19.748", "Nb 2.656 0.530 21.504"]}, "with 3 layers": {"neighbours_beneath_from_the_first_layer_up": ["1 C at 2.17 Å, and straight above C at a depth of 2.17 Å", "4 Nb at 2.77 Å, and straight above Ta at a depth of 3.85 Å", "4 Nb at 2.71 Å, and straight above Nb at a depth of 3.19 Å"], "bader_charges_from_the_first_layer_up_e": [0.42, -0.03, -0.07], "Hirshfeld_moments_from_the_first_layer_up_muB": [0.0, 0.0, 0.0], "top_layer's_d_band_centre_within_-10_to_8_eV_of_the_Fermi_level_eV": 0.64, "work_function_eV": 3.85, "atoms_ang": ["Ta 0.000 0.000 2.000", "C 2.184 0.437 2.000", "C 0.000 0.000 4.227", "Ta 2.184 0.437 4.227", "Ta 0.000 0.000 6.443", "C 2.184 0.437 6.458", "C 0.000 0.000 8.650", "Ta 2.184 0.437 8.716", "Ta 0.000 0.000 10.885", "C 2.184 0.437 10.914", "C 0.000 0.000 13.135", "Ta 2.184 0.437 13.099", "Ta 0.000 0.000 15.394", "C 2.184 0.436 15.351", "Ta 2.184 0.436 17.538", "C 0.000 0.000 17.571", "Nb 0.000 0.000 19.741", "Nb 2.184 0.436 21.392", "Nb 4.368 0.873 22.936"]}}, "notes_on_the_results": {"doubts": ["The program questioned the state or energy of the free atom in PBEsol (fractionally_occupied_shell) and the free atom in rev-vdW-DF2 (fractionally_occupied_shell).", "With the stack of 2, a layer moved from r²SCAN+rVV10's structure by 0.4 Å in PBEsol, so that energy is of another structure, which also affects any that is counted from it."]}, "run_times": ["r²SCAN+rVV10 relaxation of a clean slab (16 atoms): 367 s on 16 vCPUs (Intel Xeon).", "r²SCAN+rVV10 relaxation of whole layers, with the search for lower states, in the DFT code, 12 runs (17 to 19 atoms): 175 to 888 s each on 16 vCPUs (AMD EPYC, Intel Xeon).", "r²SCAN+rVV10 relaxation of whole layers from a shifted start, with no symmetry, in the DFT code, 7 runs (17 to 19 atoms): 85 to 187 s each on 16 vCPUs (AMD EPYC, Intel Xeon).", "PBEsol relaxation of a clean slab (16 atoms): 26 s on 16 vCPUs (Intel Xeon).", "PBEsol relaxation of whole layers, with the search for lower states, in the DFT code, 3 runs (17 to 19 atoms): 85 to 431 s each on 16 vCPUs (AMD EPYC, Intel Xeon).", "PBEsol relaxation of whole layers from a shifted start, with no symmetry, in the DFT code, 3 runs (17 to 19 atoms): 102 to 174 s each on 16 vCPUs (AMD EPYC, Intel Xeon).", "rev-vdW-DF2 relaxation of a clean slab (16 atoms): 38 s on 16 vCPUs (Intel Xeon).", "rev-vdW-DF2 relaxation of whole layers, with the search for lower states, in the DFT code, 3 runs (17 to 19 atoms): 57 to 531 s each on 16 vCPUs (AMD EPYC, Intel Xeon).", "rev-vdW-DF2 relaxation of whole layers from a shifted start, with no symmetry, in the DFT code, 3 runs (17 to 19 atoms): 95 to 159 s each on 16 vCPUs (Intel Xeon).", "RPBE relaxation of a clean slab (16 atoms): 18 s on 16 vCPUs (AMD EPYC).", "RPBE relaxation of whole layers, with the search for lower states, in the DFT code, 3 runs (17 to 19 atoms): 53 to 257 s each on 16 vCPUs (AMD EPYC, Intel Xeon).", "RPBE relaxation of whole layers from a shifted start, with no symmetry, in the DFT code, 3 runs (17 to 19 atoms): 73 to 95 s each on 16 vCPUs (AMD EPYC, Intel Xeon).", "r²SCAN+rVV10 single point of a clean slab, with the search for lower states, in the DFT code (16 atoms): 154 s on 16 vCPUs (AMD EPYC).", "r²SCAN+rVV10 states of a free atom in the DFT code (1 atoms): 89 s on 8 vCPUs (AMD EPYC).", "r²SCAN+rVV10 relaxation of a bulk metal in the DFT code (1 atoms): 10 s on 8 vCPUs (AMD EPYC).", "PBEsol single point of a clean slab, with the search for lower states, in the DFT code (16 atoms): 288 s on 16 vCPUs (Intel Xeon).", "PBEsol states of a free atom in the DFT code (1 atoms): 28 s on 8 vCPUs (AMD EPYC).", "PBEsol relaxation of a bulk metal in the DFT code (1 atoms): 8 s on 8 vCPUs (AMD EPYC).", "rev-vdW-DF2 single point of a clean slab, with the search for lower states, in the DFT code (16 atoms): 115 s on 16 vCPUs (AMD EPYC).", "rev-vdW-DF2 states of a free atom in the DFT code (1 atoms): 267 s on 8 vCPUs (AMD EPYC).", "rev-vdW-DF2 relaxation of a bulk metal in the DFT code (1 atoms): 9 s on 8 vCPUs (AMD EPYC).", "RPBE single point of a clean slab, with the search for lower states, in the DFT code (16 atoms): 131 s on 16 vCPUs (AMD EPYC).", "RPBE states of a free atom in the DFT code (1 atoms): 17 s on 8 vCPUs (AMD EPYC).", "RPBE relaxation of a bulk metal in the DFT code (1 atoms): 8 s on 8 vCPUs (AMD EPYC)."]}